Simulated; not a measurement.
{"formula": "Nb5GaP2", "space_group": "I4/mcm", "property": "Bader charges", "method": {"name": "r²SCAN, with Bader's analysis of the density", "program": "our DFT code", "known_error": "In our tests on over 100 crystals, our DFT code's and VASP's mean charges of an element differed by 0.01 e in the median, and by about 0.3 e at most, in perchlorates, where our DFT code's match a calculation with all the electrons."}, "notes": ["Sites are numbered by element in the order of the structure's list, and are given only where an element's atoms differ by 0.05 e or more.", "A Bader charge is not an oxidation state: in a salt it's usually smaller, and in an alloy it also counts how the atoms share the space.", "Our own script averages the atoms' charges, and gives any maximum of the density on a bond between two like atoms of a non-metal or metalloid to those atoms.", "Electrons between the atoms, as in an electride, count as an atom's unless the density has a maximum there."], "structure": {"cell": {"a": 6.615, "c": 11.676}, "sites": [["Nb", "4c", 0, 0, 0], ["Nb", "16l", 0.1583, 0.6583, 0.144], ["Ga", "4a", 0, 0, 0.25], ["P", "8h", 0.3616, 0.8616, 0]], "relaxed_in": "r²SCAN", "starting_structure": "a guess, made by putting other elements into another crystal's structure, and relaxing or resizing it with learned potentials"}, "values": {"mean_charges_e": {"Nb": 0.82, "Ga": -1.13, "P": -1.48}, "charges_of_unlike_sites_e": {"Nb1": 0.86, "Nb2": 0.81}, "mean_basin_volumes_Å3": {"Nb": 15.3, "Ga": 18.4, "P": 16.4}}, "ground_state": {"method": "r²SCAN", "program": "our DFT code", "energy_above_hull_meV_per_atom": 0, "magnetic_order": "none"}, "run_times": {"this_property": ["Our DFT code, r²SCAN single point with Bader charges (16 atoms, 432 k-points): 15 s on 16 vCPUs (AMD EPYC)."]}}